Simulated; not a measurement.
{"title": "A molecule parts over two of the surface's atoms (the etchant: HBr; the proton's relay: none; the surface: bare monoclinic ZrO₂(-111); the earlier steps: 3 × HBr on one Zr; the atoms to which its halves are drawn: Zr and O)", "sort": "a molecule parts over two of the surface's atoms", "series": [{"series": "A molecule parts over two of the surface's atoms (the etchant: HBr; the proton's relay: none; the earlier steps: 3 × HBr on one cation; the atoms to which its halves are drawn: a cation and O)", "what_changes": "the surface and its site", "here": "bare monoclinic ZrO₂(-111); Zr and O"}, {"series": "A molecule parts over two of the surface's atoms (the etchant: HBr; the proton's relay: none; the surface: bare monoclinic ZrO₂(-111); the atoms to which its halves are drawn: Zr and O; the earlier steps' gas: HBr)", "what_changes": "the number of earlier steps on that atom", "here": "3"}, {"series": "A molecule parts over two of the surface's atoms (the etchant: HX; the proton's relay: none; the surface: bare monoclinic ZrO₂(-111); the earlier steps: 3 × HX on one Zr; the atoms to which its halves are drawn: Zr and O)", "what_changes": "the halogen X", "here": "Br"}], "method": "The structures were to be converged with r²SCAN+rVV10 on a slab, in the DFT code, after any search for them with a learned potential.", "no_result": "The step wasn't searched, since the product of the earlier step *ZrBr + *O + HBr(g) → *ZrBr–Br + *O–H rearranged as it relaxed. ", "run_times": ["search for the lowest product with the learned potential PET-MAD and D3(BJ), 3 runs (110 to 112 atoms): 474 to 498 s each on 16 vCPUs (AMD EPYC).", "r²SCAN+rVV10 relaxation, with the learned potential PET-MAD choosing the steps, 6 runs (108 to 112 atoms): 46 to 103 s each on 16 vCPUs (AMD EPYC, AMD EPYC 9755).", "r²SCAN+rVV10 single point, with a search for lower electronic states, 6 runs (108 to 112 atoms): 80 to 291 s each on 16 vCPUs (AMD EPYC, Intel Xeon).", "r²SCAN+rVV10 relaxation of a molecule in the DFT code, with the learned potential PET-MAD choosing the steps (2 atoms): 13 s on 8 vCPUs (AMD EPYC).", "r²SCAN+rVV10 single point of a molecule in the DFT code, with a search for lower electronic states (2 atoms): 16 s on 8 vCPUs (AMD EPYC)."]}